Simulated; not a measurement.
{"formula": "Ca5Al2Ge2N8", "space_group": "Pbcn", "property": "Bader charges", "method": {"name": "r²SCAN, with Bader's analysis of the density", "program": "our DFT code", "known_error": "In our tests on over 100 crystals, our DFT code's and VASP's mean charges of an element differed by 0.01 e in the median, and by about 0.3 e at most, in perchlorates, where our DFT code's match a calculation with all the electrons."}, "notes": ["Sites are numbered by element in the order of the structure's list, and are given only where an element's atoms differ by 0.05 e or more.", "A Bader charge is not an oxidation state: in a salt it's usually smaller, and in an alloy it also counts how the atoms share the space.", "Our own script averages the atoms' charges, and gives any maximum of the density on a bond between two like atoms of a non-metal or metalloid to those atoms.", "The remaining notes are on the crystal's structure and ground state.", "The gap in r²SCAN is typically 20 to 30% too narrow, by our tests."], "values": {"mean_charges_e": {"Ca": 1.49, "Al": 2.46, "Ge": 1.91, "N": -2.03}, "charges_of_unlike_sites_e": {"Ca1": 1.52, "Ca2": 1.49, "Ca3": 1.47, "N1": -2.12, "N2": -1.84, "N3": -1.81, "N4": -2.34}, "mean_basin_volumes_Å3": {"Ca": 12.5, "Al": 3.9, "Ge": 9.3, "N": 17.5}}, "structure": {"cell": {"a": 9.317, "b": 6.212, "c": 15.8}, "sites": [["Ca", "4c", 0, 0.121, 0.25], ["Ca", "8d", 0.1417, 0.1305, 0.5762], ["Ca", "8d", 0.2, 0.1778, 0.8958], ["Al", "8d", 0.1458, 0.4114, 0.7373], ["Ge", "8d", 0.0022, 0.3986, 0.426], ["N", "8d", 0.0185, 0.4133, 0.8359], ["N", "8d", 0.0486, 0.1218, 0.4047], ["N", "8d", 0.1493, 0.4912, 0.0046], ["N", "8d", 0.2315, 0.1433, 0.7321]], "relaxed_in": "r²SCAN", "starting_structure": "a guess, made by putting other elements into another crystal's structure, and relaxing or resizing it with learned potentials"}, "ground_state": {"method": "r²SCAN", "program": "our DFT code", "energy_above_hull_meV_per_atom": 0, "magnetic_order": "none"}, "run_times": {"this_property": ["Our DFT code, r²SCAN single point with Bader charges (68 atoms, 40 k-points): 47 s on 16 vCPUs (AMD EPYC)."]}}